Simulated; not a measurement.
{"subject": "Segregation of O to the Σ5 (210)[001] symmetric tilt boundary of Al (fcc)", "series": ["Guests at the Σ5 (210)[001] symmetric tilt boundary of Al (fcc), in which the guest changes", "O at the grain boundaries of Al (fcc), in which the boundary changes", "O at the Σ5 (210)[001] symmetric tilt boundary of fcc metals, in which the host changes"], "method": "Plane-wave PAW r²SCAN, at a cutoff of 540 eV, with no spin–orbit coupling, zero-point energy or entropy. The periodic cell has 160 sites and one guest for every 0.89 nm² of the boundary, 8.9 Å from its images. Its size is fixed, and its second boundary, whose atoms are held, is 14.8 Å away. The learned potential PET-MAD proposed forms at the boundary from 48 starts. r²SCAN relaxed 6 of those forms, mostly the likeliest to be lowest. The perfect crystal, in a cell of 256 sites, was searched likewise. The starts had the guest both on sites and in holes, and an atom that it replaces goes to the perfect crystal. A guest beside a vacancy wasn't tried, and a large one may lie lower there. Relaxations ran to 0.015 eV/Å, looser than the program's default, on 4 k-points with a Gaussian smearing of 0.25 eV. Each energy is a single point on 21 k-points, at a smearing of 0.15 eV, with a search for lower electronic states, extrapolated to no smearing. In those the program solves a few k-points and interpolates to the rest, which isn't its default, and the search's trials take a coarser mesh. The other cells' meshes are about as dense. The other methods are such single points on r²SCAN's lowest structures, scaled to their own volume of Al: PBEsol (510 eV, lengths × 1.0048) and RPBE (510 eV, lengths × 1.0177). Neighbours are an element's atoms up to 1.25 times as far as its nearest. A Bader charge is left out where the program warned that the basins are ill-defined. A segregation energy is a form's energy less that of the guest's lowest form in the perfect crystal, so a negative one means that the boundary binds it. Whether the guest would dissolve or precipitate isn't tested.", "known_errors": "In our tests on 14 cases in metals, twice the area moved the lowest segregation energy by 0.04 eV on average (6% of the mean size, and at most 0.20 eV), and the change in the work of separation by 0.05 eV on average (5% of the mean size, and at most 0.39 eV). Harder searches on other potentials found a form over 0.05 eV lower, in the bulk or at the boundary, in none of 40 random cases, and on the faces in 1 of 40.", "lab_check": "This sort missed its lab check, of segregation energies in metals. Differences between guests' enthalpies in one metal were off by 0.43 eV, or 139% of their measured size. The median of three of our higher-energy boundaries stood for a polycrystal. Ours is the lowest site's energy at 0 K, while a measurement is made hot, and averages over many sites.", "clean_boundary": {"method": "r²SCAN", "crystal": "fcc", "sigma": 5, "disorientation_deg": 36.87, "energy_J_m2": 0.65, "excess_volume_A": 0.49, "work_of_separation_J_m2": 1.67, "roomiest_hole_radius_A": 2.34, "roomiest_hole_radius_in_the_bulk_A": 2.0, "repeat_in_coincidence_cells": 1, "found_by": "A search of 1,592 trials on interatomic potentials, ranked by the learned PET-MAD, varied the grains' slide, the boundary's number of atoms and its repeat, at the crystal's composition. r²SCAN relaxed the lowest candidates, and this is the lowest of those that ended soundly, or the simplest that ties with it."}, "in_the_perfect_crystal": [{"form": "interstitial", "r²SCAN": {"nearest_site_of_the_clean_cell_A": 1.73, "guest_to_neighbours_A": {"Al": [1.87, 1.87, 1.87, 1.87]}, "guest_Voronoi_volume_A3": 10.2, "largest_move_of_the_host_A": 0.14, "guest_Bader_charge_e": -1.93}}, {"form": "off its site, with one Al site left empty 1.8 Å away", "r²SCAN": {"site_without_the_guest": {"neighbours": "12 Al at a mean 2.82 Å", "Voronoi_volume_A3": 15.9}, "guest_off_that_site_A": 1.75, "guest_to_neighbours_A": {"Al": [1.8, 1.8, 1.8]}, "guest_Voronoi_volume_A3": 13.9, "largest_move_of_the_host_A": 0.1, "guest_Bader_charge_e": -1.83, "above_the_lowest_eV": 0.57}}], "at_the_boundary": [{"form": "interstitial, 1.3 Å from the plane", "such_places_per_nm2": 22.42, "r²SCAN": {"nearest_site_of_the_clean_cell_A": 1.67, "guest_to_neighbours_A": {"Al": [1.88, 1.89, 1.89, 1.93]}, "guest_Voronoi_volume_A3": 11.0, "largest_move_of_the_host_A": 0.27, "segregation_energy_eV": -0.23}}, {"form": "interstitial, 2.3 Å from the plane", "such_places_per_nm2": 22.42, "r²SCAN": {"nearest_site_of_the_clean_cell_A": 1.54, "guest_to_neighbours_A": {"Al": [1.85, 1.86, 1.88, 1.92]}, "guest_Voronoi_volume_A3": 10.7, "largest_move_of_the_host_A": 0.34, "segregation_energy_eV": -0.09}}, {"form": "interstitial, 3.3 Å from the plane", "such_places_per_nm2": 22.42, "r²SCAN": {"nearest_site_of_the_clean_cell_A": 1.71, "guest_to_neighbours_A": {"Al": [1.86, 1.87, 1.88, 1.9]}, "guest_Voronoi_volume_A3": 10.3, "largest_move_of_the_host_A": 0.22, "segregation_energy_eV": -0.07}}, {"form": "interstitial, on the plane", "such_places_per_nm2": 5.61, "r²SCAN": {"nearest_site_of_the_clean_cell_A": 1.54, "guest_to_neighbours_A": {"Al": [1.81, 1.81, 1.83]}, "guest_Voronoi_volume_A3": 13.5, "largest_move_of_the_host_A": 0.29, "guest_Bader_charge_e": -1.89, "segregation_energy_eV": -0.03}}, {"form": "interstitial, 0.7 Å from the plane", "such_places_per_nm2": 22.42, "r²SCAN": {"nearest_site_of_the_clean_cell_A": 1.58, "guest_to_neighbours_A": {"Al": [1.81, 1.81, 1.83]}, "guest_Voronoi_volume_A3": 12.7, "largest_move_of_the_host_A": 0.28, "segregation_energy_eV": 0.0}}, {"form": "off its site, 0.9 Å from the plane, with one Al site left empty 1.6 Å away", "such_places_per_nm2": 11.21, "r²SCAN": {"site_without_the_guest": {"neighbours": "10 Al at a mean 2.80 Å", "Voronoi_volume_A3": 16.9}, "guest_off_that_site_A": 1.57, "guest_to_neighbours_A": {"Al": [1.88, 1.93, 1.98, 2.0]}, "guest_Voronoi_volume_A3": 12.1, "largest_move_of_the_host_A": 0.84, "segregation_energy_eV": 0.11}}], "lowest_form": {"segregation_energy_eV": {"r²SCAN": -0.23, "PBEsol": -0.12, "RPBE": -0.14}, "agreement": "The methods agree on the sign. In r²SCAN, PBEsol and RPBE the boundary binds the guest. They span 0.11 eV, or 48% of the largest."}, "cohesion": {"method": "The cell is parted at the weakest cut that was found for the clean boundary (others may be as weak) by 13 Å of vacuum, with a dipole correction, and relaxed. The change in the work of separation is the guest's energy on the faces less that in its lowest form at the boundary (Rice and Wang's measure), so a positive one strengthens it and a negative one embrittles it. This is ideal brittle parting, with no plasticity, and it matters only as far as the guest gathers there. r²SCAN relaxed 4 of the potential's forms on the faces.", "lab_check": "This sort passed its lab check, of the sign of a guest's effect on cohesion in metals. Most of those measurements are loose, and the size of the change is unchecked.", "with_the_guest_in_its_lowest_form_on_or_just_under_either_face": {"form": "0.9 Å beneath the outermost plane of a face, though open to the vacuum, with one Al site left empty 1.5 Å away", "r²SCAN": {"site_without_the_guest": {"neighbours": "6 Al at a mean 2.77 Å"}, "guest_off_that_site_A": 1.53, "guest_to_neighbours_A": {"Al": [1.81, 1.82, 1.84]}, "largest_move_of_the_host_A": 0.27, "guest_Bader_charge_e": -1.83, "change_in_work_function_eV": -0.05, "segregation_energy_eV": -0.54}, "change_in_work_of_separation_eV_per_guest": {"r²SCAN": -0.32, "PBEsol": -0.32, "RPBE": -0.41}, "at_this_coverage": {"r²SCAN": {"J_m2": -0.06, "percent_of_the_clean_work": -3.4}}, "agreement": "The methods agree on the sign. In r²SCAN, PBEsol and RPBE it lowers the work of separation of the boundary. They span 0.09 eV, or 22% of the largest."}, "with_the_guest_left_where_that_cut_finds_it": {"form": "added, in the outermost plane of a face", "r²SCAN": {"guest_to_neighbours_A": {"Al": [1.8, 1.8, 1.9]}, "largest_move_of_the_host_A": 0.4, "guest_Bader_charge_e": -1.84, "change_in_work_function_eV": -0.07, "segregation_energy_eV": -0.51}, "change_in_work_of_separation_eV_per_guest": {"r²SCAN": -0.29, "PBEsol": -0.31, "RPBE": -0.4}, "at_this_coverage": {"r²SCAN": {"J_m2": -0.05, "percent_of_the_clean_work": -3.1}}, "agreement": "The methods agree on the sign. In r²SCAN, PBEsol and RPBE it lowers the work of this parting, which isn't the easiest. They span 0.11 eV, or 28% of the largest."}}, "structure": {"about": "The lowest form at the boundary, relaxed in r²SCAN, in Å, from the guest outwards. The boundary is normal to z.", "cell": [[9.987, 4.466, 0.0], [0.0, 8.932, 0.0], [0.0, 0.0, 29.565]], "atoms": "O 0.00 0.00 0.00; Al -1.12 -1.34 -0.69; Al -1.17 1.48 0.12; Al 1.18 -0.49 1.40; Al 1.00 0.50 -1.58; Al -1.16 1.50 2.68; Al 0.99 -3.15 0.05; Al 3.00 -1.29 -0.65; Al 3.02 1.40 0.06; Al 0.95 3.18 -0.65; Al -3.11 -0.39 1.34; Al 0.96 -2.16 -2.51; Al -3.06 0.50 -1.58; Al -1.03 -0.39 -3.36; Al -1.04 2.29 -2.49; Al -1.07 -1.20 3.30; Al 0.92 -3.00 2.60; Al 2.92 1.44 2.61; Al -3.07 -3.05 0.07; Al 0.91 0.55 4.22; Al -1.06 -3.99 -1.57; Al 2.96 -0.38 -3.39; Al 2.96 2.31 -2.54; Al -3.06 -2.17 -2.54; Al 0.96 1.40 -4.28; Al 2.97 -1.24 3.38; Al 0.93 3.24 3.31; Al -3.08 -3.01 2.62; Al 4.94 -0.41 1.36; Al -1.07 -4.86 1.34; Al 2.95 4.06 1.35; Al 4.95 0.50 -1.61; Al -3.09 0.54 4.29; Al -1.05 -3.07 -4.27; Al 0.95 4.08 -3.37; Al 0.95 -1.27 -5.17; Al -3.03 1.40 -4.27; Al 0.92 -2.10 5.19; Al -1.07 2.38 5.21; Al -1.07 -3.91 4.24; Al 4.94 3.21 -0.66; Al 4.95 -2.16 -2.52; Al 2.96 4.94 -1.60; Al 2.95 -3.06 -4.28; Al -3.04 -1.26 -5.17; Al -1.06 -0.33 6.05; Al -1.04 3.20 -5.17; Al -1.05 0.53 -6.06; Al -3.07 -2.10 5.19; Al 2.91 2.35 5.19; Al -3.09 -5.70 -0.65; Al 4.91 0.56 4.27; Al -3.04 -4.86 -3.39; Al 4.95 1.40 -4.29; Al 2.92 -0.33 6.06; Al 4.92 3.24 3.33; Al 2.95 3.21 -5.18; Al 2.95 0.53 -6.07; Al 0.93 1.45 6.94; Al 2.92 5.00 4.25; Al 4.96 4.08 -3.39; Al 4.95 -1.26 -5.17; Al -3.10 -5.66 3.35; Al 0.95 -3.94 -6.06; Al -1.05 -2.15 -6.96; Al 0.92 4.14 6.04; Al 0.94 2.32 -6.96; Al 4.92 -2.11 5.21; Al -1.07 -3.01 6.94; Al 4.94 5.86 0.07; Al -3.06 1.45 6.96; Al -3.04 -3.94 -6.07; Al 2.94 -2.15 -6.96; Al 0.94 -0.34 -7.86; Al -3.05 2.32 -6.96; Al 0.93 -1.22 7.84; Al 2.92 -3.02 6.94; Al 4.92 5.90 2.62; Al -3.06 -4.80 6.06; Al -3.05 -0.34 -7.86; Al -3.07 -1.22 7.84; Al -1.07 3.25 7.85; Al 4.92 1.45 6.95; Al -1.07 0.56 8.74; Al 4.91 4.13 6.06; Al 4.94 2.32 -6.97; Al -1.06 1.44 -8.75; Al 2.92 3.24 7.84; Al 2.92 0.56 8.74; Al -1.05 -4.81 -7.86; Al 4.95 5.00 -6.06; Al 4.94 -0.35 -7.86; Al 0.94 -3.02 -8.75; Al 4.92 -1.22 7.84; Al 2.94 1.44 -8.76; Al 2.94 4.12 -7.86; Al 0.93 -3.90 8.73; Al -1.06 -1.25 -9.61; Al -3.05 -3.02 -8.76; Al -1.07 -2.12 9.63; Al 0.93 2.34 9.63; Al -3.07 -3.90 8.74; Al 2.94 -1.25 -9.61; Al 0.94 3.22 -9.61; Al 2.93 -2.12 9.63; Al -3.06 2.35 9.64; Al 0.93 -0.33 10.53; Al 0.94 0.57 -10.55; Al -3.07 -0.32 10.53; Al -3.05 0.58 -10.55; Al 4.92 2.35 9.63; Al 4.92 5.03 8.74; Al 4.93 3.22 -9.61; Al -1.06 -3.89 -10.55; Al -1.07 1.46 11.42; Al -3.05 -5.72 -9.61; Al -1.07 -4.79 10.53; Al 4.92 -0.33 10.53; Al 4.94 5.91 -8.76; Al 4.93 0.57 -10.55; Al 2.92 4.14 10.53; Al 0.94 -2.12 -11.48; Al -1.06 2.34 -11.48; Al 0.93 -3.01 11.42; Al 2.93 1.46 11.42; Al 2.94 5.04 -10.55; Al -3.06 -2.12 -11.48; Al 2.93 2.34 -11.48; Al -3.06 -3.01 11.42; Al -1.06 -0.33 -12.18; Al -1.07 -1.24 12.28; Al 2.93 -0.33 -12.18; Al 4.93 -2.12 -11.48; Al 2.93 -1.24 12.28; Al 0.93 3.23 12.28; Al 0.94 4.14 -12.18; Al 0.93 0.58 13.21; Al -3.06 -4.79 -12.18; Al 0.94 1.49 -13.45; Al -3.06 0.58 13.21; Al 4.93 3.23 12.28; Al 4.93 4.14 -12.18; Al 4.92 5.92 11.42; Al -1.06 -2.97 -13.45; Al -1.06 -3.89 13.22; Al -3.06 1.49 -13.45; Al -3.06 -5.71 12.28; Al 2.93 -2.97 -13.45; Al 4.93 0.58 13.21; Al 0.94 -2.12 14.15; Al -1.06 2.34 14.15; Al 4.93 1.49 -13.45; Al 2.93 5.05 13.21; Al -3.06 -2.12 14.15; Al 2.93 2.34 14.15; Al -1.06 -0.33 -14.72; Al 2.93 -0.33 -14.72; Al 4.93 -2.12 14.15; Al 0.94 4.14 -14.72; Al -3.06 -4.79 -14.72; Al 4.93 4.14 -14.72"}, "run_times": ["relaxations with the learned potential PET-MAD, which propose the guest's sites, 4 runs (160 to 256 atoms): 220 to 353 s each on 16 vCPUs (AMD EPYC, Intel Xeon).", "r²SCAN relaxation, 22 runs (159 to 257 atoms): 84 to 353 s each on 8 vCPUs (AMD EPYC, AMD EPYC 9755, Intel Xeon, Intel Xeon 6975P-C).", "r²SCAN single point, with a search for lower electronic states, in the DFT code, 3 runs (256 to 257 atoms): 139 to 242 s each on 32 vCPUs (AMD EPYC, Intel Xeon).", "PBEsol stresses of the perfect crystal, for its lattice, in the DFT code (1 atoms): 4 s on 16 vCPUs (AMD EPYC).", "PBEsol single point, with a search for lower electronic states, in the DFT code, 4 runs (160 to 257 atoms): 16 to 34 s each on one H100.", "PBEsol single point, with a search for lower electronic states, in the DFT code (256 atoms): 109 s on 32 vCPUs (AMD EPYC).", "RPBE stresses of the perfect crystal, for its lattice, in the DFT code (1 atoms): 4 s on 16 vCPUs (AMD EPYC).", "RPBE single point, with a search for lower electronic states, in the DFT code, 4 runs (160 to 257 atoms): 17 to 30 s each on one H100.", "RPBE single point, with a search for lower electronic states, in the DFT code (256 atoms): 104 s on 32 vCPUs (AMD EPYC).", "r²SCAN single point, with a search for lower electronic states, in the DFT code, 7 runs (160 to 161 atoms): 251 to 499 s each on 16 vCPUs (AMD EPYC, AMD EPYC 9755, Intel Xeon, Intel Xeon 6975P-C).", "PBEsol single point, with a search for lower electronic states, in the DFT code, 2 runs (160 to 161 atoms): 178 to 240 s each on 16 vCPUs (AMD EPYC, Intel Xeon).", "RPBE single point, with a search for lower electronic states, in the DFT code, 2 runs (160 to 161 atoms): 234 to 318 s each on 16 vCPUs (AMD EPYC 9755, Intel Xeon 6975P-C).", "r²SCAN single point, with a search for lower electronic states, in the DFT code, in which at least one calculation stopped for want of memory: 66 s on 16 vCPUs (AMD EPYC).", "r²SCAN single point, with a search for lower electronic states, in the DFT code, 3 runs (160 to 161 atoms): 33 to 36 s each on one H100."]}